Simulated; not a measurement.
{"material": "F-43m AlAs(110) on Cc Cu₂SnS₃(010)", "family": "junctions of semiconductors and insulators", "design": {"substrate": "Cu2SnS3", "film": "AlAs", "fit": 1}, "method": "One abrupt interface between two stoichiometric slabs in vacuum, at 0 K, with the film strained to the substrate. Each crystal was relaxed beforehand in r²SCAN+rVV10 in VASP. The learned potential PET-MAD ranked its faces and endings, and with D3 chose the arrangement, and but for a ferromagnet set the film's thinning and inner displacements and each slab's far face, which DFT holds as they are. r²SCAN+rVV10 in our DFT code (PAW, 480 eV, dipole correction) relaxed up to 6 Å on each side of the interface, and the same atoms of each slab alone, for up to three pairs of endings. The values are those of the pair with the highest work of separation less what its two cuts cost in the potential. Band edges are those of the unstrained bulk crystals in HSE06, plus any spin–orbit shift from r²SCAN in VASP, lined up by the atoms' potentials in each slab's middle, and followed to the interface along any field there.", "check_against_measurements": {"summary": "The valence offsets were compared with published measurements on 103 pairs, whatever face was measured, and the conduction offsets on 40, many of them derived from measured gaps. They were 0.91 and 0.93 eV off (root mean square). Half of the valence offsets were within 0.38 eV, but 19 missed by over 1 eV, and the worst by 3.9 eV. Sorted afterwards, those with a face that is said to be made neutral by a partly filled plane, or with a warning of a field, did no better than predicting no change, and those with a gap of over 6 eV were about 1.2 eV off. The work and the dipole are unchecked. About a fifth of the library was added after this comparison: most of its magnets, ordered alloys and semimetals, every crystal of over 24 atoms, and those with Pr, Nd or a noble gas.", "properties": {"valence offset": {"bar": "missed, with a mean error in a change of 0.92 eV, against a bar of 0.35 and 1.76 for predicting no change", "least_change_taken_as_resolved": "0.95 eV"}, "conduction offset": {"bar": "missed, with a mean error in a change of 0.70 eV, against a bar of 0.35 and 1.42 for predicting no change", "least_change_taken_as_resolved": "0.95 eV"}}}, "known_limit": "Where a line on other endings gives only their values, their warnings weren't printed. Such an ending may have a field, charge in its bands, next to no gap or rearranged atoms, as about half of those in a test of junctions did. Our DFT code often warns that a k-mesh, which is shifted off Γ, lacks the crystal's symmetry. For 107 bulk crystals with that warning, the HSE06 gaps were within 0.1 eV of VASP's. Its effect on the slabs is untested.", "warnings": ["Nothing tests whether the two crystals would react, or whether this interface could be grown. Other faces, endings or oxygen contents can give very different values."], "caution": "Some of these results are doubtful; see the notes after them.", "substrate": {"formula": "Cu2SnS3", "space_group": "Cc", "lattice_lengths_A": [6.613, 11.466, 6.634], "face": "(010)", "cells_in_the_ending": 1, "outer_planes_before_relaxing": "CuSnS₂, Cu₂S₂ at 1.9 Å", "hse06_gap_eV": 0.6, "spin_orbit_coupling_included": true, "bare_ionisation_energy_eV": 5.62, "bare_electron_affinity_eV": 5.01}, "film": {"formula": "AlAs", "space_group": "F-43m", "lattice_lengths_A": [5.667, 5.667, 5.667], "face": "(110)", "cells_in_the_ending": 1, "outer_planes_before_relaxing": "AlAs, AlAs at 2.0 Å", "hse06_gap_eV": 1.98, "spin_orbit_coupling_included": true, "bare_ionisation_energy_eV": 5.53, "bare_electron_affinity_eV": 3.56}, "fit": "2 cells of AlAs(110) on 1 of Cu₂SnS₃(010), with [1-12] along [100], in 41.3 Å² and 84 atoms; the film is strained by −4.4% and −4.8% in the plane and +3.1% along its normal", "values": {"valence_offset_eV": -0.37, "conduction_offset_eV": 1.01, "work_of_separation_J_per_m2": 1.76, "shortest_distance_across_A": 2.29, "interface_dipole_eV": -0.45, "alignment": "straddling (type I), with the lower conduction edge in Cu₂SnS₃ and the higher valence edge in Cu₂SnS₃"}, "standard_errors": {}, "definitions": {"valence_offset_eV": "The film's valence edge less the substrate's.", "conduction_offset_eV": "The film's conduction edge less the substrate's.", "work_of_separation_J_per_m2": "The energy to part the interface into two relaxed slabs, with the film still strained.", "shortest_distance_across_A": "The shortest distance between an atom of the substrate and one of the film.", "interface_dipole_eV": "How far joining raises the film's levels against the substrate's, from where a common vacuum level puts them."}, "search": ["the learned potential PET-MAD, with D3's dispersion, relaxed 32 placings of 2 pairs of endings, and has a work of separation of 1.81 J/m² for this one", "Cu₂SnS₃ ends, before relaxing and in one cell of its face, in CuSnS₂, Cu₂S₂ at 1.9 Å", "AlAs ends, before relaxing and in one cell of its face, in AlAs, AlAs at 2.0 Å"], "other_endings": ["in the same DFT with Cu₂SnS₃ ending in CuS, CuSnS₂ at 2.0 Å, which ranks 0.94 J/m² behind: valence offset +0.36 eV, conduction offset +1.74 eV, dipole +0.10 eV and work of separation 0.84 J/m²"], "bonding": "shortest distance across 2.29 Å (Al–S, the film's atom first); contacts within 1.17 times their covalent radii and 0.7 Å of both atoms' shortest: Al–S 4.8 per nm² at 2.29–2.30 Å, As–Cu 2.4 per nm² at 2.36 Å, As–Sn 2.4 per nm² at 2.58 Å", "structure": {"cell_A": [[6.613, 0.0, 0.0], [2.225, 6.25, 0.0], [0.0, 0.0, 53.76]], "symbols": "Cu S S Sn S Cu Cu S Sn S S Cu Cu S S Sn S Cu Cu S Sn S S Cu Cu S S Sn S Cu Cu S Sn S S Cu Cu S S Sn S Cu Cu S Sn S S Cu Al As Al As Al As Al As Al As Al As Al As Al As Al As Al As Al As Al As Al As Al As Al As Al As Al As Al As", "substrate_atoms": 48, "positions_from_the_learned_potential_A": [[0.35, 0.28, 7.67], [6.77, 2.39, 6.99], [4.48, 5.66, 6.93], [4.72, 3.4, 7.61], [7.67, 5.45, 8.9], [7.72, 3.14, 8.94], [5.48, 6.21, 8.93], [3.24, 2.29, 9.13], [2.3, 6.19, 10.81], [6.59, 2.45, 10.86], [4.59, 5.48, 10.92], [4.39, 3.19, 10.91], [3.28, 0.07, 12.82], [3.48, 2.35, 12.86], [7.7, 5.59, 12.92], [1.2, 3.09, 12.95], [4.4, 5.46, 14.62], [4.47, 3.18, 14.73], [0.05, 0.06, 14.76], [6.59, 2.34, 14.88], [5.61, 6.21, 16.55], [3.29, 2.46, 16.58], [7.9, 5.48, 16.64], [7.7, 3.2, 16.68], [6.59, 0.07, 18.55], [6.79, 2.35, 18.59], [4.4, 5.59, 18.65], [4.5, 3.09, 18.68], [7.7, 5.46, 20.35], [1.17, 3.18, 20.47], [3.36, 0.06, 20.5], [3.28, 2.34, 20.61], [2.31, 6.21, 22.28], [6.59, 2.46, 22.31], [4.6, 5.48, 22.37], [4.4, 3.2, 22.41], [3.29, 0.07, 24.28], [3.49, 2.34, 24.32], [7.7, 5.58, 24.38], [1.21, 3.08, 24.4], [4.41, 5.45, 26.08], [4.47, 3.18, 26.2], [0.08, 0.06, 26.21], [6.58, 2.33, 26.3], [5.46, 6.21, 28.1], [3.32, 2.43, 28.06], [7.8, 5.45, 28.06], [1.14, 3.15, 28.05], [4.61, 3.28, 46.09], [4.48, 5.52, 46.83], [5.33, 6.13, 44.61], [3.19, 2.28, 44.44], [4.25, 3.03, 42.4], [4.33, 5.42, 42.46], [5.35, 6.14, 40.37], [3.19, 2.27, 40.37], [4.24, 3.01, 38.3], [4.31, 5.4, 38.3], [5.35, 6.14, 36.24], [3.19, 2.27, 36.24], [4.24, 3.0, 34.17], [4.29, 5.38, 34.2], [5.38, 6.15, 32.19], [3.18, 2.28, 32.1], [4.33, 2.93, 30.06], [4.23, 5.34, 30.18], [0.19, 0.15, 46.09], [6.68, 2.4, 46.83], [7.52, 3.01, 44.61], [7.61, 5.4, 44.44], [8.67, 6.16, 42.4], [6.53, 2.29, 42.46], [7.54, 3.01, 40.37], [7.61, 5.4, 40.37], [8.66, 6.14, 38.3], [6.5, 2.27, 38.3], [7.54, 3.01, 36.24], [7.61, 5.4, 36.24], [8.65, 6.14, 34.17], [6.5, 2.27, 34.18], [7.5, 2.98, 32.09], [7.62, 5.38, 32.1], [8.62, 6.25, 30.06], [6.61, 2.34, 29.96]], "relaxed_positions_A": [[0.35, 0.28, 7.67], [6.77, 2.39, 6.99], [4.48, 5.66, 6.93], [4.72, 3.4, 7.61], [7.67, 5.45, 8.9], [7.72, 3.14, 8.94], [5.48, 6.21, 8.93], [3.24, 2.29, 9.13], [2.3, 6.19, 10.81], [6.59, 2.45, 10.86], [4.59, 5.48, 10.92], [4.39, 3.19, 10.91], [3.28, 0.07, 12.82], [3.48, 2.35, 12.86], [7.7, 5.59, 12.92], [1.2, 3.09, 12.95], [4.4, 5.46, 14.62], [4.47, 3.18, 14.73], [0.05, 0.06, 14.76], [6.59, 2.34, 14.88], [5.61, 6.21, 16.55], [3.29, 2.46, 16.58], [7.9, 5.48, 16.64], [7.7, 3.2, 16.68], [6.59, 0.07, 18.55], [6.79, 2.35, 18.59], [4.4, 5.59, 18.65], [4.5, 3.09, 18.68], [7.7, 5.46, 20.35], [1.17, 3.18, 20.47], [3.36, 0.06, 20.5], [3.28, 2.34, 20.61], [2.31, 6.21, 22.28], [6.59, 2.46, 22.31], [4.6, 5.48, 22.37], [4.4, 3.2, 22.41], [3.29, 0.07, 24.28], [3.49, 2.35, 24.32], [7.7, 5.58, 24.38], [1.21, 3.08, 24.39], [4.4, 5.46, 26.07], [4.47, 3.19, 26.2], [0.07, 0.08, 26.21], [6.58, 2.35, 26.3], [5.45, 6.23, 28.07], [3.31, 2.44, 28.05], [7.79, 5.45, 28.04], [1.13, 3.16, 28.07], [4.61, 3.27, 46.11], [4.48, 5.52, 46.85], [5.33, 6.13, 44.63], [3.19, 2.27, 44.46], [4.25, 3.03, 42.42], [4.33, 5.41, 42.48], [5.35, 6.13, 40.39], [3.19, 2.27, 40.39], [4.24, 3.01, 38.32], [4.3, 5.39, 38.32], [5.35, 6.13, 36.26], [3.19, 2.27, 36.26], [4.23, 3.0, 34.18], [4.29, 5.39, 34.21], [5.36, 6.16, 32.19], [3.18, 2.29, 32.11], [4.31, 2.94, 30.05], [4.23, 5.35, 30.16], [0.19, 0.15, 46.11], [6.68, 2.39, 46.85], [7.52, 3.0, 44.63], [7.61, 5.4, 44.46], [8.67, 6.15, 42.42], [6.52, 2.29, 42.48], [7.54, 3.01, 40.39], [7.61, 5.39, 40.39], [8.65, 6.13, 38.32], [6.5, 2.27, 38.32], [7.54, 3.01, 36.26], [7.61, 5.39, 36.26], [8.64, 6.14, 34.18], [6.5, 2.27, 34.19], [7.49, 2.98, 32.09], [7.61, 5.38, 32.1], [8.6, 6.24, 30.05], [6.59, 2.34, 29.96]], "largest_force_eV_per_A": 0.05}, "notes_on_the_results": {"warnings": ["r²SCAN all but closes Cu₂SnS₃'s gap, so its edges are less sure."]}, "run_times": ["structure search with the learned potential PET-MAD and D3 (84 atoms): 222 s on 16 vCPUs (AMD EPYC).", "r²SCAN+rVV10 potentials and edges of a bulk crystal in our DFT code, 2 runs (2 to 12 atoms): 4 to 27 s each on 16 vCPUs (AMD EPYC, Intel Xeon).", "HSE06 band edges of a bulk crystal in our DFT code, 2 runs (2 to 12 atoms): 6 to 27 s each on 16 vCPUs (AMD EPYC).", "r²SCAN+rVV10 relaxation of a slab in our DFT code, 5 runs (36 to 84 atoms): 45 to 220 s each on 16 vCPUs (AMD EPYC, Intel Xeon).", "r²SCAN+rVV10 single point of a slab in our DFT code, 5 runs (36 to 84 atoms): 30 to 107 s each on 16 vCPUs (AMD EPYC, Intel Xeon)."]}